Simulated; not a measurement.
{"formula": "CaAg2Si2", "space_group": "P4/nmm", "property": "Bader charges", "method": {"name": "r²SCAN, with Bader's analysis of the density", "program": "our DFT code", "known_error": "In our tests on over 100 crystals, our DFT code's and VASP's mean charges of an element differed by 0.01 e in the median, and by about 0.3 e at most, in perchlorates, where our DFT code's match a calculation with all the electrons."}, "notes": ["Sites are numbered by element in the order of the structure's list, and are given only where an element's atoms differ by 0.05 e or more.", "A Bader charge is not an oxidation state: in a salt it's usually smaller, and in an alloy it also counts how the atoms share the space.", "Our own script averages the atoms' charges, and gives any maximum of the density on a bond between two like atoms of a non-metal or metalloid to those atoms.", "Electrons between the atoms, as in an electride, count as an atom's unless the density has a maximum there."], "caution": "The crystal's structure or ground state is in some doubt; see the notes after the results.", "values": {"mean_charges_e": {"Ca": 1.43, "Ag": -0.56, "Si": -0.16}, "charges_of_unlike_sites_e": {"Ag1": -0.4, "Ag2": -0.72, "Si1": -0.03, "Si2": -0.28}, "mean_basin_volumes_Å3": {"Ca": 14.1, "Ag": 21.3, "Si": 19.9}}, "structure": {"origin_choice": 2, "cell": {"a": 4.207, "c": 10.897}, "sites": [["Ca", "2c", 0.25, 0.25, 0.2455], ["Ag", "2a", 0.75, 0.25, 0], ["Ag", "2c", 0.25, 0.25, 0.6372], ["Si", "2b", 0.75, 0.25, 0.5], ["Si", "2c", 0.25, 0.25, 0.8632]], "relaxed_in": "r²SCAN", "starting_structure": "a guess, made by putting other elements into a structure that a learned potential had relaxed, and scaling its cell"}, "ground_state": {"method": "r²SCAN", "program": "our DFT code", "energy_above_hull_meV_per_atom": 157, "magnetic_order": "none"}, "notes_on_the_results": {"notes": ["The remaining notes are on the crystal's structure and ground state.", "Another structure of this formula, one built by analogy with a form of CaAu₂Si₂, in space group I4/mmm, lies 147 meV per atom below the crystal."]}, "run_times": {"this_property": ["Our DFT code, r²SCAN single point with Bader charges (10 atoms, 432 k-points): 27 s on 4 vCPUs (Intel Xeon)."]}}